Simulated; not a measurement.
{"formula": "FePd4Cu", "space_group": "Cmmm", "property": "Bader charges", "method": {"name": "r²SCAN, with Bader's analysis of the density", "program": "our DFT code", "known_error": "In our tests on over 100 crystals, our DFT code's and VASP's mean charges of an element differed by 0.01 e in the median, and by about 0.3 e at most, in perchlorates, where our DFT code's match a calculation with all the electrons."}, "notes": ["A Bader charge is not an oxidation state: in a salt it's usually smaller, and in an alloy it also counts how the atoms share the space.", "Our own script averages the atoms' charges, and gives any maximum of the density on a bond between two like atoms of a non-metal or metalloid to those atoms.", "Electrons between the atoms, as in an electride, count as an atom's unless the density has a maximum there.", "The remaining notes are on the crystal's structure and ground state.", "r²SCAN can give a metal moments that are too large, or that the real one lacks, and can choose the wrong order."], "structure": {"cell": {"a": 3.944, "b": 10.829, "c": 3.933}, "sites": [["Fe", "2a", 0, 0, 0], ["Pd", "4i", 0, 0.3439, 0], ["Pd", "4j", 0, 0.1575, 0.5], ["Cu", "2c", 0.5, 0, 0.5]], "relaxed_in": "r²SCAN", "starting_structure": "a guess, made by putting other elements into another crystal's structure, and relaxing or resizing it with learned potentials"}, "values": {"mean_charges_e": {"Fe": 0.84, "Pd": -0.26, "Cu": 0.18}, "mean_basin_volumes_Å3": {"Fe": 10.3, "Pd": 15.7, "Cu": 10.9}}, "ground_state": {"method": "r²SCAN", "program": "our DFT code", "energy_above_hull_meV_per_atom": 0, "magnetic_order": "ferromagnetic"}, "run_times": {"this_property": ["Our DFT code, r²SCAN single point with Bader charges (6 atoms, 1,120 k-points, spin-polarised): 86 s on 4 vCPUs (AMD EPYC)."]}}